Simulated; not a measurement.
{"property": "nucleation of a metal on a surface: a small cluster, flat against heaped", "metal": "Ru", "atoms": 5, "substrate": "bare β-Mo₂N(001)", "series": ["Ru clusters on bare β-Mo₂N(001), by the number of atoms", "Clusters of 5 atoms on bare β-Mo₂N(001), by the metal", "Clusters of 5 Ru atoms, by the substrate"], "slab": "The slab was cut from the bulk crystal, with 4 atomic layers. The lowest 2 are held at the bulk's places. Its cell has 96 atoms. In r²SCAN+rVV10 this slab is slightly lower with weak magnetic moments, which may be an artefact of the functional.", "method": "Plane-wave PAW DFT, with a dipole correction, a 3×3 k-mesh and 0.15 eV of Gaussian smearing, from which the energies are extrapolated to none. PBEsol (cutoff 510 eV) chose the structures. r²SCAN+rVV10 (510 eV) and RPBE (510 eV) relaxed those again wherever they give a value, with no wider search. All are on r²SCAN+rVV10's lattice. In the DFT code each final energy had a search for lower electronic states with collinear spins, which doesn't try every magnetic order. There is no spin–orbit, zero-point or thermal term, and no vibrations were calculated. The free atom is in each method's lowest state, which needn't be the real atom's.", "search": "The learned potentials PET-MAD-S v1.6.0 and PET-OMat-S v1.0.0 (with D3) and a third one relaxed 470 random, grown and altered starts, and any that split or came within 4.3 Å of its periodic image was dropped. PBEsol at 450 eV on a 2×2 k-mesh shifted off Γ began to relax 22 of their low structures, and went on with 5, of which 2 had the full settings. A potential also chose some of the relaxations' steps, but every structure here ends on DFT's own forces (at most 0.06 eV/Å, or 0.08 in the other relaxed methods).", "definitions": "A cluster is heaped if an atom sits on top of others, or stands over 1.2 Å above one and clearly further from the slab, so an upright one counts. Any other is called flat, and can be tilted, puckered or even three-dimensional. Either may be a saddle. One under which a bond of the slab has parted counts apart, as reacted. Reactions, alloying and defects weren't searched for. But for their difference, the energies are of the lower of flat and heaped, and a positive binding is a gain.", "known_errors": "This method missed our own marks against measurements. In r²SCAN+rVV10, dimers' binding on metals had a median error of 47% (0.09 eV; always guessing the measured median gives 34%), too strong in 6 of 14, with the right sign in 10 of 11 changes over 0.1 eV. Lone atoms' binding, nearly all on metals, had a median error of 26% (0.53 eV; always guessing the measured median gives 15%), too strong in 21 of 26, with the right sign in 48 of 62 changes over 0.1 eV. Whether the flat cluster of six is the lower gave the observed wetting in 50 of 59 pairs, and wrongly said 'wets' in 9 and 'does not wet' in 0, while guessing that metals alone are wetted gets 50. No nitride, silica or passivated face was among these. A search of twice the effort from another seed, on 25 random pairs of this sort, ended over 0.1 eV lower for 8 of 129 structures and as much higher for 1 (by at most 1.2 eV, or 11% of that one's binding against free atoms). It found 6 forms that the first hadn't, and missed 3. With a denser mesh (and a metal one layer thicker) or a wider sheet, the binding per atom of 12 clusters of four against free atoms moved by at most 0.09 eV (2%). Heaped less flat moved by at most 0.11 eV (10% of its mean size), but for one case whose new search missed the lowest heap, by 2.0 eV.", "doubts": ["Some of these results are doubtful; see the notes after them."], "energies_eV": {"heaped less flat, for the whole cluster (positive if flat is lower)": {"PBEsol": 0.12, "r²SCAN+rVV10": 0.1, "RPBE": -0.07}, "binding per atom, against lone adatoms": {"PBEsol": 0.42, "r²SCAN+rVV10": 0.37, "RPBE": 0.3}, "binding of the last atom, against a lone adatom": {"PBEsol": 0.73, "r²SCAN+rVV10": 0.68, "RPBE": 0.73}, "energy per atom over the bulk metal": {"PBEsol": 1.29, "r²SCAN+rVV10": 1.25, "RPBE": 1.17}, "binding per atom, against free atoms": {"PBEsol": 6.48, "r²SCAN+rVV10": 5.42, "RPBE": 4.8}, "binding against two clusters, of 3 and 2 atoms": {"PBEsol": 1.36, "r²SCAN+rVV10": 1.54, "RPBE": 1.56}}, "agreement_on_the_sign": {"heaped less flat, for the whole cluster (positive if flat is lower)": "the methods disagree", "binding per atom, against lone adatoms": "all 3 methods agree"}, "structures_in_PBEsol": {"surface_cell_ang": [[12.01, 0.0], [0.0, 12.01]], "flat": {"shape": "planar", "raised_atoms": 0, "distances_between_neighbours_ang": [2.64, 2.78, 2.78, 2.97], "each_atom's_nearest_in_the_slab_ang": ["N 1.88", "Mo 2.44, Mo 2.45, Mo 2.61, Mo 2.62", "Mo 2.39, Mo 2.45", "Mo 2.43, Mo 2.46, Mo 2.56, Mo 2.63", "Mo 2.33, Mo 2.45"], "heights_over_the_clean_slab's_highest_atom_but_H_ang": [1.34, 1.02, 1.4, 0.93, 1.45], "largest_move_of_a_slab_atom_but_H_ang": 0.58, "bader_charge_e": -2.11, "atoms'_Hirshfeld_moments_muB": [0.0, 0.0, 0.0, 0.0, 0.0], "moment_of_the_cell_muB": 0.0, "work_function_eV": 4.13, "binding_within_the_cluster_lifted_off_and_frozen_eV": 9.29, "binding_of_that_frozen_cluster_to_the_slab_eV": 23.13, "distance_to_its_periodic_image_ang": 6.4, "atoms_from_its_middle_ang": ["Ru -0.14 0.01 0.11", "Ru 0.03 -2.74 -0.21", "Ru -2.78 0.01 0.17", "Ru 0.07 2.75 -0.30", "Ru 2.83 -0.03 0.22"], "nearest_slab_atoms_ang": ["N 0.40 -0.05 -1.69", "Mo 1.79 -1.45 -1.31", "Mo -1.75 1.51 -1.37", "Mo 1.83 1.49 -1.41", "Mo -1.76 -1.57 -1.39", "Mo -1.33 4.52 -1.51", "Mo 1.50 -4.47 -1.51", "Mo -1.43 -4.50 -1.50", "Mo 1.59 4.53 -1.50", "Mo -4.46 1.45 -1.49", "Mo -4.46 -1.44 -1.51", "Mo 4.55 -1.41 -1.47", "Mo 4.53 1.45 -1.49", "Mo 0.09 3.11 -3.28", "Mo 0.01 -3.10 -3.29", "N 3.20 3.12 -1.22", "N -3.08 -3.10 -1.23", "N -3.03 3.12 -1.33", "N 3.19 -3.11 -1.33"]}, "heaped": {"shape": "three-dimensional", "raised_atoms": 1, "distances_between_neighbours_ang": [2.39, 2.39, 2.55, 2.55, 2.55, 2.55, 2.56, 2.56], "each_atom's_nearest_in_the_slab_ang": ["Mo 2.53, Mo 2.63, Mo 2.63, Mo 2.83", "N 2.02", "Mo 3.50", "Mo 2.53, Mo 2.63, Mo 2.63, Mo 2.83", "N 2.02"], "heights_over_the_clean_slab's_highest_atom_but_H_ang": [1.4, 1.55, 3.17, 1.4, 1.55], "largest_move_of_a_slab_atom_but_H_ang": 0.42, "bader_charge_e": -0.87, "atoms'_Hirshfeld_moments_muB": [0.0, 0.0, 0.0, 0.0, 0.0], "moment_of_the_cell_muB": 0.0, "work_function_eV": 4.15, "binding_within_the_cluster_lifted_off_and_frozen_eV": 17.86, "binding_of_that_frozen_cluster_to_the_slab_eV": 14.44, "distance_to_its_periodic_image_ang": 9.5, "atoms_from_its_middle_ang": ["Ru 1.31 1.31 -0.42", "Ru 1.24 -1.24 -0.26", "Ru 0.00 0.00 1.36", "Ru -1.31 -1.31 -0.42", "Ru -1.24 1.24 -0.26"], "nearest_slab_atoms_ang": ["N -1.58 1.58 -2.22", "N 1.58 -1.58 -2.22", "Mo 0.00 0.00 -2.14", "Mo -0.11 -3.00 -2.03", "Mo 3.00 0.11 -2.03", "Mo -3.00 -0.11 -2.03", "Mo 0.11 3.00 -2.03", "Mo -2.93 -2.93 -2.07", "Mo 2.93 2.93 -2.07", "Mo 3.01 -3.01 -2.19", "Mo -3.01 3.01 -2.19"]}}, "lone_adatom": {"binding_against_the_free_atom_eV": {"PBEsol": 6.06, "r²SCAN+rVV10": 5.05, "RPBE": 4.5}, "in_PBEsol": {"each_atom's_nearest_in_the_slab_ang": ["Mo 2.39, Mo 2.57, Mo 2.57"], "heights_over_the_clean_slab's_highest_atom_but_H_ang": [1.29], "largest_move_of_a_slab_atom_but_H_ang": 0.14, "bader_charge_e": -0.5, "atoms'_Hirshfeld_moments_muB": [0.0], "moment_of_the_cell_muB": 0.0, "work_function_eV": 3.84}}, "free_atom's_unpaired_electrons": {"PBEsol": 4.0, "r²SCAN+rVV10": 4.0, "RPBE": 4.0}, "bulk_metal_cohesive_energy_eV": {"PBEsol": 7.77, "r²SCAN+rVV10": 6.67, "RPBE": 5.98}, "clean_slab_in_PBEsol": {"work_function_eV": 3.91}, "other_runs": "Those of the lone adatom, the clean slab and the other references are in this pair's record of two atoms, and each smaller cluster's in its own.", "notes_on_the_results": {"doubts": ["With 1, 2, 3 and 4 Ru a reacted structure lies lower in PBEsol, so the intact ones that the energies use are only metastable.", "The clean slab is magnetic in r²SCAN+rVV10, which may be an artefact, and the energies there include whatever of that magnetism the metal quenches."]}, "run_times": ["relaxations with a learned potential, and not DFT, 5 runs (101 atoms): 1 to 34 s each on one shared H100.", "search for a cluster's structures on the learned potential PET-MAD-S v1.6.0 (101 atoms): 699 s on 8 vCPUs (AMD EPYC).", "search for a cluster's structures on the learned potential PET-OMat-S v1.0.0 (101 atoms): 768 s on 8 vCPUs (AMD EPYC).", "PBEsol points of a first look at a cluster, in the DFT code, 8 runs (101 atoms): 102 to 224 s each on 16 vCPUs (AMD EPYC, Intel Xeon).", "PBEsol points of a first look at a cluster (first steps chosen on PET-OMat-S v1.0.0, corrected to them), in the DFT code, 8 runs (101 atoms): 138 to 528 s each on 16 vCPUs (AMD EPYC, Intel Xeon).", "PBEsol points of a first look at a cluster (first steps chosen on PET-MAD-S v1.6.0, corrected to them), in the DFT code, 6 runs (101 atoms): 161 to 312 s each on 16 vCPUs (AMD EPYC, Intel Xeon).", "PBEsol points that relax a cluster (first steps chosen on PET-MAD-S v1.6.0, corrected to them), in the DFT code, 2 runs (101 atoms): 132 to 280 s each on 8 vCPUs (AMD EPYC).", "PBEsol points that relax a cluster (first steps chosen on PET-OMat-S v1.0.0, corrected to them), in the DFT code, 2 runs (101 atoms): 136 to 594 s each on 8 vCPUs (AMD EPYC).", "PBEsol points that relax a cluster, in the DFT code (101 atoms): 158 s on 8 vCPUs (Intel Xeon).", "PBEsol points that relax a cluster, with the search for lower states (first steps chosen on PET-MAD-S v1.6.0, corrected to them), in the DFT code (101 atoms): 555 s on 32 vCPUs (AMD EPYC).", "PBEsol points that relax a cluster, with the search for lower states (first steps chosen on PET-OMat-S v1.0.0, corrected to them), in the DFT code (101 atoms): 475 s on 32 vCPUs (AMD EPYC).", "r²SCAN+rVV10 points that relax a cluster, with the search for lower states (first steps chosen on PET-MAD-S v1.6.0, corrected to them), in the DFT code (101 atoms): 1,575 s on 32 vCPUs (Intel Xeon).", "RPBE points that relax a cluster, with the search for lower states (first steps chosen on PET-MAD-S v1.6.0, corrected to them), in the DFT code (101 atoms): 728 s on 32 vCPUs (AMD EPYC).", "PBEsol single points of a cluster lifted off its slab, with the search for lower states, in the DFT code, 2 runs (5 atoms): 70 to 280 s each on 8 vCPUs (AMD EPYC, Intel Xeon).", "r²SCAN+rVV10 points that relax a cluster, with the search for lower states (first steps chosen on PET-OMat-S v1.0.0, corrected to them), in the DFT code (101 atoms): 684 s on 32 vCPUs (AMD EPYC).", "RPBE points that relax a cluster, with the search for lower states (first steps chosen on PET-OMat-S v1.0.0, corrected to them), in the DFT code (101 atoms): 845 s on 32 vCPUs (AMD EPYC)."]}